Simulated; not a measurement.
{"formula": "W2Ru3Os3", "space_group": "Pm", "property": "plasma frequency and Fermi velocity", "method": {"name": "r²SCAN", "program": "The DFT code and BoltzTraP2 26.3.1", "known_error": "In our tests on 28 metals, its plasma frequencies missed the measured ones by 13% in the median and were mostly too high, most of all in the magnets Fe and FeSn, at 1.7 and 2.6 times the measured."}, "notes": ["BoltzTraP2 interpolated the bands from 518 irreducible k-points. The sums over the Fermi surface are at 300 K, without spin–orbit coupling. The plasma frequency is Drude's, unscreened. All electrons are taken to have one mean free path λ, which isn't calculated. Correlations that make electrons heavier are left out."], "values": {"plasma_frequency_eV": 5.49, "rms_fermi_velocity_1e5_m_per_s": 4.27, "resistivity_times_mean_free_path_1e-16_ohm_m2": 7.5, "lowest_plasma_frequency_eV": 4.66, "highest_plasma_frequency_eV": 6.81, "resistivity_times_mean_free_path_along_best_axis_1e-16_ohm_m2": 4.93, "resistivity_times_mean_free_path_along_worst_axis_1e-16_ohm_m2": 10.5}, "structure": {"cell": {"a": 5.482, "b": 4.365, "c": 5.493, "beta": 119.84}, "sites": [["W", "1a", 0, 0, 0], ["W", "1b", 0.3332, 0.5, 0.6684], ["Ru", "1a", 0.001, 0, 0.4972], ["Ru", "1a", 0.5044, 0, 1.0008], ["Ru", "1b", 0.8342, 0.5, 0.6676], ["Os", "1a", 0.5007, 0, 0.4996], ["Os", "1b", 0.3357, 0.5, 0.1723], ["Os", "1b", 0.8369, 0.5, 0.1716]], "relaxed_in": "r²SCAN", "starting_structure": "a guess, made by putting other elements into another crystal's structure, and relaxing or resizing it with learned potentials"}, "ground_state": {"method": "r²SCAN", "program": "dft", "energy_above_hull_meV_per_atom": 0, "magnetic_order": "none"}, "notes_on_the_results": {"notes": ["The plasma frequency is 6.81 eV along b, 4.74 at 13° from the normal to the ab plane and 4.66 at 13° from a, with a root mean square of 5.49. On their own k-mesh, these sums have 0.90 states per eV and atom at the Fermi level.", "The resistivity times λ is 4.93 × 10⁻¹⁶ Ω m² along b, 9.79 normal to the ab plane and 10.5 along a, with a harmonic mean of 7.50."]}, "run_times": {"this_property": ["r²SCAN single point with band energies, 3 runs (8 atoms, 441 k-points): from 16 s (bands at 198 k-points) to 37 s (bands at 518 k-points) on 16 vCPUs (Intel Xeon), summing to 79 s.", "BoltzTraP2, band interpolation and Boltzmann transport, 2 runs (8 atoms, 11 bands): 9 s (198 irreducible k-points) and 10 s (518 irreducible k-points) on 4 vCPUs (AMD EPYC).", "Together these used 22 vCPU-minutes."]}}